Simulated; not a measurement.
{"formula": "Y4MnOSe6", "space_group": "P6_3mc", "property": "magnetic ground state among collinear orders", "method": {"name": "r²SCAN", "program": "dft", "known_error": "On insulators without a U in our tests, it told rightly whether a magnet has a net moment or is an antiferromagnet in 124 of 135, missed measured ordered moments by 0.4 μB on average, and gave an order to 9 of 22 that really have none. Its competing phases and elements may have used any of our builds. Put on one zero, their energies agreed within 0.13 meV per atom in nine of ten, but about one magnetic run in fifty ended in another state."}, "notes": ["The moments are spins alone, and a site's is that within a sphere whose radius is about 0.4 of its atom's shortest bond."], "caution": "Some of these results are doubtful; see the notes after them.", "structure": {"cell": {"a": 9.405, "c": 6.833}, "sites": [["Y", "2b", "1/3", "2/3", 0], ["Y", "6c", 0.2026, 0.7974, 0.4498], ["Mn", "2a", 0, 0, 0.2888], ["O", "2b", "1/3", "2/3", 0.3309], ["Se", "6c", 0.1291, 0.8709, 0.0579], ["Se", "6c", 0.4664, 0.5336, 0.7351]], "relaxed_in": "r²SCAN", "starting_structure": "a guess, made by putting other elements into another crystal's structure, and relaxing or resizing it with learned potentials"}, "values": {"magnetic_order": "antiferromagnetic", "kind_of_order_is_decided_in_this_method": true, "net_moment_μB_per_formula_unit": 0.0, "site_moments_μB": {"Mn": [4.3, -4.3]}, "list_of_orders": [{"order": "the ground state's order (spins opposed in all of the Mn–Mn pairs at 3.42 Å and 2/3 at 9.41 Å)", "energy_meV_per_magnetic_atom": -40}, {"order": "spins opposed in all of the Mn–Mn pairs at 3.42 Å and none at 9.41 Å", "energy_meV_per_magnetic_atom": -39}, {"order": "spins opposed in half of the Mn–Mn pairs at 3.42 Å and none at 9.41 Å", "energy_meV_per_magnetic_atom": -22}, {"order": "spins opposed in half of the Mn–Mn pairs at 3.42 Å and 2/3 at 9.41 Å", "energy_meV_per_magnetic_atom": -21}, {"order": "parallel spins", "energy_meV_per_magnetic_atom": 0}]}, "ground_state": {"method": "r²SCAN", "program": "dft", "energy_above_hull_meV_per_atom": 62}, "notes_on_the_results": {"notes": ["By their coarse meshes of k-points, the list's energies can be several meV off.", "Spins are opposed in all of the Mn–Mn pairs at 3.42 Å. The spins form alternating (102) layers, 3.2 Å apart.", "This is the lowest state found from six collinear starts. The list's distances and energies, per Mn, are from rougher runs with fewer k-points, on the structure relaxed from parallel spins. With the two compared states relaxed and with the full k-points, this state lies 40 meV per Mn below parallel spins. The list leaves out further states, from −0.8 up.", "Without a U, the gap in r²SCAN of a compound with moments on an open d shell can be several times too narrow."]}}